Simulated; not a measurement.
{"title": "Ordered monolayers of R–C≡CH (R = butyl) on bare Au(111)", "method": "Plane-wave PAW DFT in VASP 6.6.1, at 0 K with no vibrations. rev-vdW-DF2 relaxed the structures, and r²SCAN+rVV10, optB88-vdW and BEEF-vdW are single points on those. The three vdW-DFs use VASP's recommended PAW datasets at 500 eV, and r²SCAN+rVV10 harder ones at 600 eV. The single points have real-space projectors, a dipole correction and on a metal a finer mesh of k-points than the relaxations. Smearing is Gaussian, of 0.15 eV on a metal and otherwise 0.03, and energies are extrapolated to none. At each density, rigid molecules with extended chains were packed from random starts, the learned potential PET-MAD-S with D3 relaxed and varied the best of those, and DFT relaxed the lowest few. The free molecule is the lowest of up to four conformers, with its chain extended.", "known_errors": "This kind of calculation missed our marks against measured monolayers, each of which was compared at its measured density, or else at the one with the lowest energy per molecule. For 33 layers the change of work function was off by 0.5 to 0.6 eV (69 to 87%, by the functional), mostly too negative, which is about as poor as guessing one value. Only 8 of those were measured from a clean face, and there rev-vdW-DF2 was off by 0.4 eV (56%). The tilts of 22 were off by 23° (109%), mostly too large. The thicknesses of 13 were off by 18%, and the densities of 18 by 19%, both mostly too small. The energies are unchecked. A second, harder search of 55 random layers found a packing over 0.1 eV lower for 3 of them, by up to 0.3 eV (16%). It moved their changes of work function, which depend strongly on the packing, by about 0.14 eV (12%) on average, and by up to 1.6 eV. Finer k-points moved 16 layers' energies by at most 0.02 eV (0.3% on average). The layer is a perfect crystal with at most three molecules in its cell, on a flat face. So small a cell can space the heads unevenly, which overstates a layer's crowding. A real layer has disordered chains, domains and pinholes, and may rebuild the face, as thiolates do on Cu, Ag and Au by binding adatoms. The search started from the stated form of the head, with acidic protons free to move, so another form may be lower. No barrier to forming the layer, or to its falling apart, was calculated. The energies leave out the entropy that a gas loses on binding, and any solvent, so they don't by themselves say which density forms. ", "face": {"name": "bare Au(111)", "made": "The slab was cut from the bulk crystal, with 4 atomic layers. The lowest 2 are held at the bulk's places. It keeps the lattice constants of r²SCAN+rVV10, and was relaxed again in each layer's own cell.", "caveat": "The slab lacks the real face's herringbone reconstruction."}, "molecule": {"formula": "C₆H₁₀", "smiles": "C#CCCCC", "R": "butyl"}, "equation": "R–C≡CH → RCC* + ½ H₂", "notation": "* marks what is on the face, and a negative energy is downhill from the clean face and the gas. A tilt is from the face's normal, and the thickness runs from the clean face's highest atom to each molecule's highest, both other than H, and is averaged over the cell's molecules. The change of work function is that of the vacuum level over the face, against that under the slab.", "layers": [{"molecules_per_nm²": 5.49, "area_per_molecule_Å²": 18.2, "molecules_in_the_cell": 2, "k_points": "6×9", "energy_of_the_equation_per_molecule_eV": {"rev-vdW-DF2": -0.03, "r²SCAN+rVV10": -0.09, "optB88-vdW": -0.09, "BEEF-vdW": 0.48}, "energy_per_area_in_rev-vdW-DF2_eV_per_nm²": -0.2, "change_of_work_function_eV": {"rev-vdW-DF2": -2.26, "r²SCAN+rVV10": -2.24, "optB88-vdW": -2.23, "BEEF-vdW": -2.07}, "work_function_of_the_clean_slab_eV": {"rev-vdW-DF2": 5.48, "r²SCAN+rVV10": 5.28, "optB88-vdW": 5.49, "BEEF-vdW": 5.37}, "tilt_of_each_tail_degrees": [32, 5], "thickness_Å": 7.3, "gauche_bonds_within_the_cell's_tails": 0, "each_molecule's_bonds_to_the_face_Å": ["C–Au 2.16, C–Au 2.22, C–Au 2.33", "C–Au 2.05, C–Au 2.44, C–Au 2.57"], "packings_relaxed_with_the_potential": 80, "DFT's_other_packings_above_it_eV_per_molecule": [0.0, 0.1]}, {"molecules_per_nm²": 4.58, "area_per_molecule_Å²": 21.8, "molecules_in_the_cell": 1, "k_points": "9×9", "energy_of_the_equation_per_molecule_eV": {"rev-vdW-DF2": -0.08, "r²SCAN+rVV10": -0.14, "optB88-vdW": -0.14, "BEEF-vdW": 0.44}, "energy_per_area_in_rev-vdW-DF2_eV_per_nm²": -0.4, "change_of_work_function_eV": {"rev-vdW-DF2": -2.18, "r²SCAN+rVV10": -2.14, "optB88-vdW": -2.13, "BEEF-vdW": -1.99}, "work_function_of_the_clean_slab_eV": {"rev-vdW-DF2": 5.44, "r²SCAN+rVV10": 5.25, "optB88-vdW": 5.46, "BEEF-vdW": 5.34}, "tilt_of_each_tail_degrees": [45], "thickness_Å": 6.3, "gauche_bonds_within_the_cell's_tails": 0, "each_molecule's_bonds_to_the_face_Å": ["C–Au 2.09, C–Au 2.33, C–Au 2.44"], "packings_relaxed_with_the_potential": 51, "DFT's_other_packings_above_it_eV_per_molecule": [0.0, 0.04]}, {"molecules_per_nm²": 3.92, "area_per_molecule_Å²": 25.5, "molecules_in_the_cell": 2, "k_points": "6×6", "energy_of_the_equation_per_molecule_eV": {"rev-vdW-DF2": -0.13, "r²SCAN+rVV10": -0.2, "optB88-vdW": -0.16, "BEEF-vdW": 0.43}, "energy_per_area_in_rev-vdW-DF2_eV_per_nm²": -0.5, "change_of_work_function_eV": {"rev-vdW-DF2": -2.07, "r²SCAN+rVV10": -2.06, "optB88-vdW": -2.04, "BEEF-vdW": -1.9}, "work_function_of_the_clean_slab_eV": {"rev-vdW-DF2": 5.5, "r²SCAN+rVV10": 5.3, "optB88-vdW": 5.51, "BEEF-vdW": 5.39}, "tilt_of_each_tail_degrees": [79, 49], "thickness_Å": 5.5, "gauche_bonds_within_the_cell's_tails": 0, "each_molecule's_bonds_to_the_face_Å": ["C–Au 2.14, C–Au 2.22, C–Au 2.35", "C–Au 2.19, C–Au 2.22, C–Au 2.28"], "packings_relaxed_with_the_potential": 78, "DFT's_other_packings_above_it_eV_per_molecule": [0.0, 0.03]}], "between_the_densities": {"molecules_per_nm²_with_the_lowest_energy_per_molecule": {"rev-vdW-DF2": 3.92, "r²SCAN+rVV10": 3.92, "optB88-vdW": 3.92, "BEEF-vdW": 3.92}, "one_density_is_within_0.05_eV_of_the_lowest_in_every_method": true, "energy_of_each_added_molecule_eV": {"from 3.92 to 4.58 per nm²": {"rev-vdW-DF2": 0.2, "r²SCAN+rVV10": 0.2, "optB88-vdW": 0.0, "BEEF-vdW": 0.5}, "from 4.58 to 5.49 per nm²": {"rev-vdW-DF2": 0.2, "r²SCAN+rVV10": 0.2, "optB88-vdW": 0.2, "BEEF-vdW": 0.7}}, "note": "An added molecule's energy is a small difference between two layers, which magnifies their errors several times."}, "structure_of_one_layer": {"molecules_per_nm²": 4.58, "cell_Å": [[-0.0, 5.022, 0.0], [-4.349, -2.511, 0.0], [0.0, 0.0, 36.0]], "atoms_Å": ["Au -2.90 1.67 1.00 held", "Au -1.45 0.84 3.37 held", "Au -0.01 0.00 5.73", "Au -2.95 1.64 8.16", "Au -1.45 -0.84 1.00 held", "Au 0.00 3.35 3.37 held", "Au -2.91 0.02 5.75", "Au -1.44 -0.77 8.09", "Au 0.00 1.67 1.00 held", "Au -2.90 -1.67 3.37 held", "Au -1.43 2.49 5.79", "Au -0.12 1.74 8.26", "C -7.48 0.91 9.64", "C -6.82 0.77 10.68", "C -5.95 0.63 11.84", "C -5.59 1.99 12.48", "C -4.77 1.81 13.76", "C -4.44 3.14 14.44", "H -5.03 0.11 11.52", "H -6.43 -0.02 12.59", "H -5.03 2.59 11.74", "H -6.52 2.54 12.70", "H -5.33 1.16 14.46", "H -3.84 1.27 13.52", "H -5.36 3.66 14.75", "H -3.90 3.81 13.75", "H -3.82 2.99 15.33"]}, "run_times": ["rev-vdW-DF2 relaxation of a molecule in VASP, with the learned potential PET-MAD-S choosing the steps (16 atoms): 193 s on 32 vCPUs (AMD EPYC).", "single points of a molecule in VASP, in rev-vdW-DF2, optB88-vdW, BEEF-vdW (16 atoms): 269 s on 32 vCPUs (AMD EPYC).", "single points of a molecule in VASP, in r²SCAN+rVV10 (16 atoms): 218 s on 32 vCPUs (AMD EPYC).", "rev-vdW-DF2 relaxation of a molecule in VASP, with the learned potential PET-MAD-S choosing the steps (2 atoms): 160 s on 8 vCPUs (AMD EPYC).", "single points of a molecule in VASP, in rev-vdW-DF2, optB88-vdW, BEEF-vdW (2 atoms): 206 s on 8 vCPUs (AMD EPYC).", "single points of a molecule in VASP, in r²SCAN+rVV10 (2 atoms): 183 s on 8 vCPUs (AMD EPYC).", "search over packings with the learned potential PET-MAD-S and D3, 2 runs (50 to 58 atoms): 308 to 328 s each on 32 vCPUs (AMD EPYC).", "rev-vdW-DF2 relaxation in VASP, with the learned potential PET-MAD-S choosing the steps, 13 runs (12 to 50 atoms): 575 to 3,010 s each on 16 vCPUs (AMD EPYC, Intel Xeon).", "single points in VASP, in rev-vdW-DF2, optB88-vdW, BEEF-vdW, 6 runs (12 to 50 atoms): 1,158 to 2,337 s each on 16 vCPUs (AMD EPYC).", "single points in VASP, in r²SCAN+rVV10, 6 runs (12 to 58 atoms): 898 to 4,468 s each on 32 vCPUs (AMD EPYC).", "single points in VASP, in rev-vdW-DF2, with spin, 2 runs (27 to 50 atoms): 510 to 1,058 s each on 16 vCPUs (AMD EPYC).", "search over packings with the learned potential PET-MAD-S and D3 (27 atoms): 131 s on 16 vCPUs (AMD EPYC).", "rev-vdW-DF2 relaxation in VASP, with the learned potential PET-MAD-S choosing the steps, 3 runs (58 atoms): 780 to 2,364 s each on 32 vCPUs (AMD EPYC).", "single points in VASP, in rev-vdW-DF2, optB88-vdW, BEEF-vdW, 2 runs (58 atoms): 1,531 to 1,740 s each on 32 vCPUs (AMD EPYC).", "single points in VASP, in rev-vdW-DF2, with spin (58 atoms): 921 s on 32 vCPUs (AMD EPYC)."]}